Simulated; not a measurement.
{"material": "P4/mbm Hf₃Ge₂(110) on P4₁2₁2 MgAs₄(101)", "family": "metals on semiconductors and insulators", "design": {"substrate": "MgAs4", "film": "Hf3Ge2", "fit": 1}, "method": "One abrupt interface between two stoichiometric slabs in vacuum, at 0 K, with the film strained to the substrate. Indices are on the axes of each space group's standard setting. Each crystal was relaxed beforehand in r²SCAN+rVV10 in VASP. The learned potential PET-MAD ranked its faces and endings, and with D3 chose the arrangement, and but for magnetic metals and some other magnets set the film's thinning and inner displacements and each slab's far face, which DFT holds as they are. r²SCAN+rVV10 in our DFT code (PAW, 480 eV, dipole correction) relaxed up to 6 Å on each side of the interface, and the same atoms of each slab alone, for up to three pairs of endings. The values are those of the pair with the highest work of separation less the cost of its two cuts, which is the potential's less what the bare slabs gain in DFT. Band edges are those of the unstrained bulk crystals in HSE06, plus any spin–orbit shift from r²SCAN in VASP, lined up by the atoms' potentials in each slab's middle, and followed to the interface along any field there.", "check_against_measurements": {"summary": "The barriers were compared with published measurements on 249 pairs, whatever face was measured and with a pair's two barriers related by its measured gap, and were 0.45 eV off for electrons and 0.53 for holes (root mean square), with the largest misses on wide gaps. Their differences between two substrates under one metal beat predicting none, though for electrons only narrowly without the gaps of over 5 eV, but those between two metals on one substrate didn't: they were 0.44 eV off against 0.38, though 70% of those measured at 0.2 eV or more had the right sign. The works were compared with those of 62 pairs, mostly from liquid drops on ceramics or glass and then raised by 28% (the median by which the solid metals' calculated surface energies exceed their liquids' measured surface tensions), and were 0.76 J/m² too high on average, most of all on nitrides, SiC and diamond, and their differences were worse than predicting none (1.04 against 0.54 J/m²). The dipole is unchecked. Where two metals' barriers were calculated to differ by 0.65 eV or more, the measured difference was typically a third of that, so a ranking of metals is the calculation's, and may not hold in real contacts. The 25 electron barriers that were calculated at 0.6 eV or less, with 1.5 eV or more for holes, were 0.5 eV too low on average. About a fifth of the library was added after this comparison: most of its magnets, ordered alloys and semimetals, every crystal of over 24 atoms, and those with Pr, Nd or a noble gas. Eleven electron barriers with those metals, seven of them Cr's, were then 0.77 eV off, or 0.43 without Cr on BN, which was 2.2 eV too low. Three more were stopped unfinished.", "properties": {"electron barrier": {"bar": "missed, with an error in a change of substrate of 0.63 eV, against a bar of 0.40 and 1.31 for predicting no change", "least_change_taken_as_resolved": "0.65 eV"}, "hole barrier": {"bar": "missed, with an error in a change of substrate of 0.80 eV, against a bar of 0.40 and 1.71 for predicting no change", "least_change_taken_as_resolved": "0.8 eV"}}, "failed": {"a barrier's change between two metals on one substrate": "an error of 0.44 eV, against a bar of 0.40 and 0.38 for predicting no change", "work of separation": "an error in a change of 1.04 J/m², against a bar of 0.45 and 0.54 for predicting no change"}}, "known_limit": "Against measurements of liquid metals on crystals with a gap, this method's works of separation did worse than predicting no change. They are those of ideal, clean faces, and can be many times the measured ones, above all on diamond, SiC and nitrides.", "warnings": ["Nothing tests how far the two crystals would react in time, or whether this interface could be grown. Other faces, endings or oxygen contents can give very different values."], "caution": "Some of these results are doubtful; see the notes after them.", "substrate": {"formula": "MgAs4", "space_group": "P4_12_12", "lattice_lengths_A": [5.401, 5.401, 15.846], "face": "(101)", "cells_in_the_ending": 1, "outer_planes_before_relaxing": "Mg, As₂ at 1.0 Å, MgAs₂ at 1.4 Å, As₂ at 2.3 Å", "on_the_relaxed_bare_face": "each element's outermost atom lies at a depth of 0.0 Å for As and 0.3 Å for Mg", "hse06_gap_eV": 1.4, "r2scan_rvv10_gap_without_spin_orbit_coupling_eV": 1.08, "spin_orbit_coupling_included": true, "bare_ionisation_energy_eV": 5.04, "bare_electron_affinity_eV": 3.64}, "film": {"formula": "Hf3Ge2", "space_group": "P4/mbm", "lattice_lengths_A": [7.088, 7.088, 3.684], "face": "(110)", "cells_in_the_ending": 1, "outer_planes_before_relaxing": "Ge, Hf at 0.4 Å, Hf₂ at 1.2 Å, Hf at 2.0 Å", "on_the_relaxed_bare_face": "each element's outermost atom lies at a depth of 0.0 Å for Ge and 0.5 Å for Hf", "note": "The lattice lengths are the unstrained crystal's, and the bare levels the strained film's.", "bare_work_function_eV": 4.39}, "fit": "5 cells of Hf₃Ge₂(110) on 2 of MgAs₄(101), with [1-1-1] along [010], in 180.8 Å² and 350 atoms; the film is strained by +2.7% and −4.6% in the plane and +1.2% along its normal", "values": {"electron_barrier_eV": 0.58, "hole_barrier_eV": 0.83, "work_of_separation_J_per_m2": 2.28, "shortest_distance_across_A": 2.35, "interface_dipole_eV": 0.17}, "standard_errors": {"work_of_separation_J_per_m2": 0.04, "electron_barrier_eV": 0.08, "hole_barrier_eV": 0.08, "interface_dipole_eV": 0.15, "shortest_distance_across_A": 0.09}, "definitions": {"electron_barrier_eV": "The substrate's conduction edge less the Fermi level.", "hole_barrier_eV": "The Fermi level less the substrate's valence edge.", "work_of_separation_J_per_m2": "The energy to part the interface into two relaxed slabs, with the film still strained.", "shortest_distance_across_A": "The shortest distance between an atom of the substrate and one of the film.", "interface_dipole_eV": "How far joining raises the film's levels against the substrate's, from where a common vacuum level puts them.", "standard_errors": "Rough allowances for tied endings, a field in a slab, charge in r²SCAN's bands or a semimetal's gap on the k-mesh. They aren't statistical, and leave out the method's own error."}, "search": ["the learned potential PET-MAD, with D3's dispersion, relaxed 120 placings of 9 pairs of endings, and has a work of separation of 2.30 J/m² for this one", "MgAs₄ ends, before relaxing and in one cell of its face, in Mg, As₂ at 1.0 Å, MgAs₂ at 1.4 Å, As₂ at 2.3 Å", "Hf₃Ge₂ ends, before relaxing and in one cell of its face, in Ge, Hf at 0.4 Å, Hf₂ at 1.2 Å, Hf at 2.0 Å"], "other_endings": ["in the same DFT with MgAs₄ ending in As, Mg at 0.9 Å, MgAs at 1.3 Å, As₂ at 1.7 Å (the cut goes through a plane of MgAs₂, and leaves it partly filled, with As), which ranks 0.03 J/m² behind: electron barrier 0.72 eV, hole barrier 0.68 eV, dipole +0.23 eV and work of separation 2.28 J/m², with a bare ionisation energy of 4.84 eV for MgAs₄ and Ge–As nearest across (its joined cell's furthest atom, of As, moved 2.73 Å; less sure, for a rearranged joined cell, a rearranged bare slab and the start of a reaction or of mixing)", "in the same DFT with MgAs₄ ending in Mg, As at 0.4 Å, Mg at 1.3 Å, As at 1.6 Å (the cut goes through a plane of MgAs₂, and leaves it partly filled, with As), which ranks 0.05 J/m² behind: electron barrier 0.74 eV, hole barrier 0.66 eV, dipole −0.13 eV and work of separation 2.20 J/m², with a bare ionisation energy of 5.18 eV for MgAs₄ and Ge–As nearest across (its joined cell's furthest atom, of As, moved 3.03 Å; less sure, for a field in a slab, states deep in a bare slab's gap, a rearranged joined cell and the start of a reaction or of mixing)", "another pair of endings ties with the first, in this ranking or in the potential's alone, so its values could have come first"], "bonding": "shortest distance across 2.35 Å (Ge–As, the film's atom first); contacts within 1.17 times their covalent radii and 0.7 Å of both atoms' shortest: Ge–As 5.0 per nm² at 2.35–2.73 Å, Hf–As 18.3 per nm² at 2.56–3.21 Å, Ge–Mg 1.1 per nm² at 2.82–2.88 Å, Hf–Mg 5.5 per nm² at 2.93–3.39 Å", "structure": {"cell_A": [[-10.801, 0.0, 0.0], [-5.401, -16.741, 0.0], [0.0, 0.0, 53.76]], "symbols": "Mg As As Mg As As As As As As As As As As As As Mg As As Mg Mg As As Mg As As As As As As As As As As As As Mg As As Mg Mg As As Mg As As As As As As As As As As As As Mg As As Mg Mg As As Mg As As As As As As As As As As As As Mg As As Mg Mg As As Mg As As As As As As As As As As As As Mg As As Mg Mg As As Mg As As As As As As As As As As As As Mg As As Mg Mg As As Mg As As As As As As As As As As As As Mg As As Mg Mg As As Mg As As As As As As As As As As As As Mg As As Mg Mg As As Mg As As As As As As As As As As As As Mg As As Mg Mg As As Mg As As As As As As As As As As As As Mg As As Mg Hf Hf Ge Ge Ge Hf Hf Hf Hf Ge Hf Hf Ge Ge Ge Hf Hf Hf Hf Ge Hf Hf Ge Ge Ge Hf Hf Hf Hf Ge Hf Hf Ge Ge Ge Hf Hf Hf Hf Ge Hf Hf Ge Ge Ge Hf Hf Hf Hf Ge Hf Hf Ge Ge Ge Hf Hf Hf Hf Ge Hf Hf Ge Ge Ge Hf Hf Hf Hf Ge Hf Hf Ge Ge Ge Hf Hf Hf Hf Ge Hf Hf Ge Ge Ge Hf Hf Hf Hf Ge Hf Hf Ge Ge Ge Hf Hf Hf Hf Ge Hf Hf Ge Ge Ge Hf Hf Hf Hf Ge Hf Hf Ge Ge Ge Hf Hf Hf Hf Ge Hf Hf Ge Ge Ge Hf Hf Hf Hf Ge Hf Hf Ge Ge Ge Hf Hf Hf Hf Ge Hf Hf Ge Ge Ge Hf Hf Hf Hf Ge", "substrate_atoms": 200, "positions_from_the_learned_potential_A": [[-9.82, -16.01, 7.51], [-10.98, -13.76, 7.23], [-10.45, -7.28, 8.43], [-9.28, -12.02, 8.24], [-5.9, -1.41, 8.01], [-7.64, -9.84, 7.96], [-7.53, -16.53, 8.78], [-5.54, -5.08, 8.91], [-8.93, -3.77, 9.35], [-8.37, -8.08, 9.47], [-5.91, -10.64, 9.47], [-6.2, -14.55, 9.46], [-8.18, -13.35, 10.19], [-10.36, -1.94, 10.2], [-10.31, -8.85, 10.78], [-8.58, -0.43, 10.88], [-6.49, -6.61, 11.11], [-7.18, -11.53, 11.38], [-7.98, -4.43, 11.49], [-9.76, -14.85, 11.68], [-6.99, -2.03, 12.35], [-10.68, -12.42, 12.54], [-9.86, -5.28, 12.77], [-9.17, -10.19, 12.93], [-5.94, -16.38, 13.19], [-7.56, -8.01, 13.19], [-7.74, -14.87, 13.8], [-5.52, -3.53, 14.07], [-9.05, -2.07, 14.53], [-8.46, -6.24, 14.57], [-5.76, -8.84, 14.6], [-6.35, -13.01, 14.64], [-8.22, -11.55, 15.09], [-10.44, -0.2, 15.36], [-10.26, -7.06, 15.98], [-8.64, -15.43, 15.98], [-6.47, -4.88, 16.23], [-7.15, -9.8, 16.4], [-7.98, -2.65, 16.63], [-9.73, -13.07, 16.77], [-7.03, -0.26, 17.51], [-10.68, -10.68, 17.65], [-9.86, -3.53, 17.88], [-9.17, -8.45, 18.05], [-5.94, -14.64, 18.3], [-7.56, -6.27, 18.3], [-7.74, -13.13, 18.91], [-5.52, -1.78, 19.19], [-9.05, -0.32, 19.64], [-8.46, -4.5, 19.68], [-5.76, -7.09, 19.71], [-6.35, -11.26, 19.75], [-8.22, -9.81, 20.2], [-10.44, -15.2, 20.48], [-10.26, -5.32, 21.09], [-8.64, -13.69, 21.09], [-6.47, -3.14, 21.34], [-7.15, -8.06, 21.51], [-7.98, -0.91, 21.74], [-9.73, -11.33, 21.88], [-7.03, -15.26, 22.62], [-10.68, -8.94, 22.76], [-9.86, -1.79, 22.99], [-9.17, -6.71, 23.16], [-5.94, -12.9, 23.41], [-7.56, -4.53, 23.41], [-7.74, -11.38, 24.03], [-5.52, -0.04, 24.3], [-9.05, -15.32, 24.75], [-8.46, -2.75, 24.79], [-5.76, -5.35, 24.82], [-6.35, -9.52, 24.86], [-8.22, -8.06, 25.32], [-10.44, -13.46, 25.59], [-10.26, -3.58, 26.2], [-8.64, -11.95, 26.2], [-6.47, -1.4, 26.45], [-7.15, -6.31, 26.62], [-7.98, -15.98, 26.79], [-9.8, -9.56, 26.95], [-6.95, -13.58, 27.4], [-10.68, -7.17, 27.89], [-9.7, -0.18, 28.22], [-9.6, -4.87, 28.58], [-6.21, -11.23, 28.58], [-7.72, -3.07, 28.7], [-7.82, -9.38, 29.04], [-5.4, -14.94, 29.03], [-8.93, -13.41, 29.17], [-7.91, -0.97, 29.92], [-6.16, -4.17, 30.14], [-6.51, -7.63, 30.1], [-10.04, -6.3, 31.13], [-10.25, -11.68, 30.27], [-11.14, -1.25, 31.72], [-9.09, -9.64, 31.23], [-6.84, -15.79, 30.95], [-9.04, -3.93, 32.19], [-8.16, -13.56, 31.5], [-6.83, -11.14, 31.41], [-15.22, -16.01, 7.51], [-5.58, -13.76, 7.23], [-5.05, -7.28, 8.43], [-3.88, -12.02, 8.24], [-0.5, -1.41, 8.01], [-13.04, -9.84, 7.96], [-12.94, -16.53, 8.78], [-10.94, -5.08, 8.91], [-3.53, -3.77, 9.35], [-2.97, -8.08, 9.47], [-11.31, -10.64, 9.47], [-11.6, -14.55, 9.46], [-13.58, -13.35, 10.19], [-4.96, -1.94, 10.2], [-4.91, -8.85, 10.78], [-3.18, -0.43, 10.88], [-11.89, -6.61, 11.11], [-12.58, -11.53, 11.38], [-2.58, -4.43, 11.49], [-15.16, -14.85, 11.68], [-1.59, -2.03, 12.35], [-5.28, -12.42, 12.54], [-4.45, -5.28, 12.77], [-3.77, -10.19, 12.93], [-11.34, -16.38, 13.19], [-12.96, -8.01, 13.19], [-13.14, -14.87, 13.8], [-10.92, -3.53, 14.07], [-3.65, -2.07, 14.53], [-3.06, -6.24, 14.57], [-11.16, -8.84, 14.6], [-11.75, -13.01, 14.64], [-13.62, -11.55, 15.09], [-5.04, -0.2, 15.36], [-4.86, -7.06, 15.98], [-14.04, -15.43, 15.98], [-11.87, -4.88, 16.23], [-12.56, -9.8, 16.4], [-2.58, -2.65, 16.63], [-4.33, -13.07, 16.77], [-1.63, -0.26, 17.51], [-5.28, -10.68, 17.65], [-4.45, -3.53, 17.88], [-3.77, -8.45, 18.05], [-11.34, -14.64, 18.3], [-2.16, -6.27, 18.3], [-13.14, -13.13, 18.91], [-10.92, -1.78, 19.19], [-3.65, -0.32, 19.64], [-3.06, -4.5, 19.68], [-11.16, -7.09, 19.71], [-11.75, -11.26, 19.75], [-13.62, -9.81, 20.2], [-5.04, -15.2, 20.48], [-4.86, -5.32, 21.09], [-14.04, -13.69, 21.09], [-1.07, -3.14, 21.34], [-12.56, -8.06, 21.51], [-2.58, -0.91, 21.74], [-4.33, -11.33, 21.88], [-12.44, -15.26, 22.62], [-5.28, -8.94, 22.76], [-4.45, -1.79, 22.99], [-3.77, -6.71, 23.16], [-11.34, -12.9, 23.41], [-2.16, -4.53, 23.41], [-13.14, -11.38, 24.03], [-0.12, -0.04, 24.3], [-14.45, -15.32, 24.75], [-3.06, -2.75, 24.79], [-11.16, -5.35, 24.82], [-11.75, -9.52, 24.86], [-2.82, -8.06, 25.32], [-5.04, -13.46, 25.59], [-4.86, -3.58, 26.2], [-14.04, -11.95, 26.2], [-1.07, -1.4, 26.45], [-12.56, -6.31, 26.62], [-13.35, -15.99, 26.81], [-4.46, -9.6, 27.0], [-12.4, -13.54, 27.48], [-5.24, -7.21, 28.03], [-4.53, -0.04, 28.0], [-3.86, -4.82, 28.47], [-11.64, -10.95, 28.44], [-2.17, -2.68, 28.49], [-13.21, -9.33, 29.39], [-10.83, -14.84, 29.17], [-14.28, -13.57, 29.38], [-3.08, -0.85, 29.8], [-11.55, -3.28, 30.42], [-12.1, -7.18, 29.88], [-4.48, -6.43, 32.0], [-4.35, -11.44, 30.27], [-5.7, -2.75, 32.13], [-13.15, -9.55, 31.84], [-10.93, -16.73, 31.0], [-3.07, -4.27, 31.19], [-13.2, -15.01, 31.21], [-12.64, -12.34, 31.28], [-4.31, -2.5, 46.28], [-0.79, -1.28, 46.28], [-6.7, -1.45, 46.53], [-9.19, -2.33, 46.53], [-3.09, -0.22, 45.28], [-7.41, -3.57, 44.87], [-6.06, -16.12, 43.92], [-5.52, -1.06, 43.92], [-2.55, -1.89, 43.12], [-7.95, -1.89, 42.79], [-9.01, -4.11, 41.41], [-5.8, -3.02, 41.41], [-7.18, -16.5, 41.41], [-4.39, -0.67, 41.41], [-7.94, -1.89, 40.06], [-2.55, -1.89, 39.74], [-5.52, -1.06, 38.88], [-6.05, -16.12, 38.88], [-7.4, -3.56, 38.01], [-3.11, -0.23, 37.72], [-4.17, -2.49, 36.36], [-0.96, -1.38, 36.42], [-6.66, -1.43, 36.36], [-9.22, -2.36, 36.35], [-3.12, -0.4, 35.0], [-7.36, -3.51, 34.55], [-6.19, -16.27, 33.91], [-5.66, -0.82, 33.9], [-2.96, -1.74, 32.47], [-8.13, -1.38, 32.47], [-3.23, -5.85, 46.28], [-10.51, -4.63, 46.28], [-5.62, -4.8, 46.53], [-8.11, -5.68, 46.53], [-2.01, -3.57, 45.28], [-6.33, -6.91, 44.87], [-10.38, -2.73, 43.92], [-4.44, -4.41, 43.92], [-12.27, -5.24, 43.12], [-6.87, -5.24, 42.79], [-7.93, -7.46, 41.41], [-4.72, -6.37, 41.41], [-11.5, -3.1, 41.41], [-3.31, -4.02, 41.41], [-6.86, -5.24, 40.06], [-12.27, -5.24, 39.74], [-4.44, -4.41, 38.88], [-10.37, -2.73, 38.88], [-6.32, -6.91, 38.01], [-2.02, -3.59, 37.7], [-3.02, -5.78, 36.27], [-10.7, -4.69, 36.3], [-5.57, -4.81, 36.3], [-8.15, -5.66, 36.29], [-2.04, -3.45, 34.77], [-6.29, -6.92, 34.53], [-10.43, -2.56, 33.9], [-4.42, -4.42, 33.78], [-11.94, -5.1, 32.75], [-6.92, -5.43, 32.28], [-12.95, -9.2, 46.28], [-9.43, -7.98, 46.28], [-4.54, -8.15, 46.53], [-7.03, -9.03, 46.53], [-11.73, -6.92, 45.28], [-5.25, -10.26, 44.87], [-9.3, -6.08, 43.92], [-3.36, -7.75, 43.92], [-11.19, -8.59, 43.12], [-5.79, -8.59, 42.79], [-6.85, -10.81, 41.41], [-3.64, -9.72, 41.41], [-10.42, -6.45, 41.41], [-13.03, -7.37, 41.41], [-5.78, -8.59, 40.06], [-11.19, -8.59, 39.74], [-3.36, -7.75, 38.88], [-9.29, -6.07, 38.88], [-5.24, -10.26, 38.01], [-11.71, -6.9, 37.68], [-12.74, -9.11, 36.31], [-9.57, -8.02, 36.31], [-4.47, -8.13, 36.3], [-7.07, -9.03, 36.31], [-11.71, -6.9, 34.82], [-5.25, -10.33, 34.68], [-9.2, -6.12, 33.8], [-3.28, -7.91, 33.74], [-10.93, -8.4, 32.66], [-5.75, -8.77, 32.45], [-11.87, -12.55, 46.28], [-8.35, -11.32, 46.28], [-14.26, -11.5, 46.53], [-5.95, -12.37, 46.53], [-10.65, -10.26, 45.28], [-14.97, -13.61, 44.87], [-8.22, -9.43, 43.92], [-13.08, -11.1, 43.92], [-10.11, -11.93, 43.12], [-4.71, -11.93, 42.79], [-5.77, -14.15, 41.41], [-13.36, -13.07, 41.41], [-9.34, -9.8, 41.41], [-11.95, -10.72, 41.41], [-4.7, -11.93, 40.06], [-10.11, -11.93, 39.74], [-13.08, -11.1, 38.88], [-8.21, -9.42, 38.88], [-14.97, -13.61, 38.01], [-10.63, -10.24, 37.7], [-11.69, -12.44, 36.37], [-8.51, -11.37, 36.34], [-14.19, -11.43, 36.4], [-6.05, -12.41, 36.4], [-10.61, -10.18, 34.87], [-14.95, -13.62, 34.93], [-8.12, -9.49, 33.75], [-13.01, -11.15, 33.89], [-10.0, -11.98, 32.96], [-4.55, -12.19, 32.71], [-10.79, -15.9, 46.28], [-7.27, -14.67, 46.28], [-13.18, -14.85, 46.53], [-15.67, -15.72, 46.53], [-9.57, -13.61, 45.28], [-8.49, -0.22, 44.87], [-7.14, -12.77, 43.92], [-12.0, -14.45, 43.92], [-9.03, -15.28, 43.12], [-14.43, -15.28, 42.79], [-10.09, -0.76, 41.41], [-12.28, -16.41, 41.41], [-8.26, -13.15, 41.41], [-10.87, -14.06, 41.41], [-14.43, -15.28, 40.06], [-9.03, -15.28, 39.74], [-12.0, -14.45, 38.88], [-7.13, -12.77, 38.88], [-8.48, -0.22, 38.01], [-9.56, -13.6, 37.72], [-10.63, -15.82, 36.38], [-7.46, -14.78, 36.36], [-13.07, -14.8, 36.39], [-15.78, -15.76, 36.42], [-9.6, -13.58, 35.05], [-8.54, -0.14, 34.77], [-7.03, -12.92, 33.88], [-12.11, -14.38, 33.68], [-9.1, -15.34, 33.19], [-15.06, -15.03, 32.67]], "relaxed_positions_A": [[-9.82, -16.01, 7.51], [-10.98, -13.76, 7.23], [-10.45, -7.28, 8.43], [-9.28, -12.02, 8.24], [-5.9, -1.41, 8.01], [-7.64, -9.84, 7.96], [-7.53, -16.53, 8.78], [-5.54, -5.08, 8.91], [-8.93, -3.77, 9.35], [-8.37, -8.08, 9.47], [-5.91, -10.64, 9.47], [-6.2, -14.55, 9.46], [-8.18, -13.35, 10.19], [-10.36, -1.94, 10.2], [-10.31, -8.85, 10.78], [-8.58, -0.43, 10.88], [-6.49, -6.61, 11.11], [-7.18, -11.53, 11.38], [-7.98, -4.43, 11.49], [-9.76, -14.85, 11.68], [-6.99, -2.03, 12.35], [-10.68, -12.42, 12.54], [-9.86, -5.28, 12.77], [-9.17, -10.19, 12.93], [-5.94, -16.38, 13.19], [-7.56, -8.01, 13.19], [-7.74, -14.87, 13.8], [-5.52, -3.53, 14.07], [-9.05, -2.07, 14.53], [-8.46, -6.24, 14.57], [-5.76, -8.84, 14.6], [-6.35, -13.01, 14.64], [-8.22, -11.55, 15.09], [-10.44, -0.2, 15.36], [-10.26, -7.06, 15.98], [-8.64, -15.43, 15.98], [-6.47, -4.88, 16.23], [-7.15, -9.8, 16.4], [-7.98, -2.65, 16.63], [-9.73, -13.07, 16.77], [-7.03, -0.26, 17.51], [-10.68, -10.68, 17.65], [-9.86, -3.53, 17.88], [-9.17, -8.45, 18.05], [-5.94, -14.64, 18.3], [-7.56, -6.27, 18.3], [-7.74, -13.13, 18.91], [-5.52, -1.78, 19.19], [-9.05, -0.32, 19.64], [-8.46, -4.5, 19.68], [-5.76, -7.09, 19.71], [-6.35, -11.26, 19.75], [-8.22, -9.81, 20.2], [-10.44, -15.2, 20.48], [-10.26, -5.32, 21.09], [-8.64, -13.69, 21.09], [-6.47, -3.14, 21.34], [-7.15, -8.06, 21.51], [-7.98, -0.91, 21.74], [-9.73, -11.33, 21.88], [-7.03, -15.26, 22.62], [-10.68, -8.94, 22.76], [-9.86, -1.79, 22.99], [-9.17, -6.71, 23.16], [-5.94, -12.9, 23.41], [-7.56, -4.53, 23.41], [-7.74, -11.38, 24.03], [-5.52, -0.04, 24.3], [-9.05, -15.32, 24.75], [-8.46, -2.75, 24.79], [-5.76, -5.35, 24.82], [-6.35, -9.52, 24.86], [-8.22, -8.06, 25.32], [-10.44, -13.46, 25.59], [-10.26, -3.58, 26.2], [-8.64, -11.95, 26.2], [-6.47, -1.4, 26.45], [-7.15, -6.31, 26.62], [-8.01, -15.98, 26.82], [-9.71, -9.58, 27.1], [-6.96, -13.57, 27.45], [-10.72, -7.19, 27.95], [-9.75, -0.21, 28.26], [-9.19, -5.05, 28.13], [-5.89, -11.25, 28.3], [-7.69, -2.99, 28.77], [-7.72, -9.9, 29.1], [-5.52, -15.03, 29.1], [-9.0, -13.26, 29.26], [-8.0, -0.92, 30.03], [-6.26, -4.19, 30.26], [-6.84, -7.81, 30.02], [-10.44, -6.39, 31.39], [-10.37, -11.61, 30.45], [-11.18, -1.05, 31.88], [-9.39, -9.48, 31.54], [-7.16, -15.8, 30.96], [-9.12, -3.84, 32.22], [-8.31, -13.5, 31.72], [-7.04, -10.98, 31.48], [-15.22, -16.01, 7.51], [-5.58, -13.76, 7.23], [-5.05, -7.28, 8.43], [-3.88, -12.02, 8.24], [-0.5, -1.41, 8.01], [-13.04, -9.84, 7.96], [-12.94, -16.53, 8.78], [-10.94, -5.08, 8.91], [-3.53, -3.77, 9.35], [-2.97, -8.08, 9.47], [-11.31, -10.64, 9.47], [-11.6, -14.55, 9.46], [-13.58, -13.35, 10.19], [-4.96, -1.94, 10.2], [-4.91, -8.85, 10.78], [-3.18, -0.43, 10.88], [-11.89, -6.61, 11.11], [-12.58, -11.53, 11.38], [-2.58, -4.43, 11.49], [-15.16, -14.85, 11.68], [-1.59, -2.03, 12.35], [-5.28, -12.42, 12.54], [-4.45, -5.28, 12.77], [-3.77, -10.19, 12.93], [-11.34, -16.38, 13.19], [-12.96, -8.01, 13.19], [-13.14, -14.87, 13.8], [-10.92, -3.53, 14.07], [-3.65, -2.07, 14.53], [-3.06, -6.24, 14.57], [-11.16, -8.84, 14.6], [-11.75, -13.01, 14.64], [-13.62, -11.55, 15.09], [-5.04, -0.2, 15.36], [-4.86, -7.06, 15.98], [-14.04, -15.43, 15.98], [-11.87, -4.88, 16.23], [-12.56, -9.8, 16.4], [-2.58, -2.65, 16.63], [-4.33, -13.07, 16.77], [-1.63, -0.26, 17.51], [-5.28, -10.68, 17.65], [-4.45, -3.53, 17.88], [-3.77, -8.45, 18.05], [-11.34, -14.64, 18.3], [-2.16, -6.27, 18.3], [-13.14, -13.13, 18.91], [-10.92, -1.78, 19.19], [-3.65, -0.32, 19.64], [-3.06, -4.5, 19.68], [-11.16, -7.09, 19.71], [-11.75, -11.26, 19.75], [-13.62, -9.81, 20.2], [-5.04, -15.2, 20.48], [-4.86, -5.32, 21.09], [-14.04, -13.69, 21.09], [-1.07, -3.14, 21.34], [-12.56, -8.06, 21.51], [-2.58, -0.91, 21.74], [-4.33, -11.33, 21.88], [-12.44, -15.26, 22.62], [-5.28, -8.94, 22.76], [-4.45, -1.79, 22.99], [-3.77, -6.71, 23.16], [-11.34, -12.9, 23.41], [-2.16, -4.53, 23.41], [-13.14, -11.38, 24.03], [-0.12, -0.04, 24.3], [-14.45, -15.32, 24.75], [-3.06, -2.75, 24.79], [-11.16, -5.35, 24.82], [-11.75, -9.52, 24.86], [-2.82, -8.06, 25.32], [-5.04, -13.46, 25.59], [-4.86, -3.58, 26.2], [-14.04, -11.95, 26.2], [-1.07, -1.4, 26.45], [-12.56, -6.31, 26.62], [-13.4, -16.0, 26.85], [-4.36, -9.49, 27.02], [-12.44, -13.55, 27.53], [-5.33, -7.2, 28.12], [-4.54, -0.02, 28.03], [-3.88, -4.86, 28.53], [-11.71, -10.86, 28.6], [-2.13, -2.78, 28.59], [-13.26, -9.24, 29.58], [-10.82, -14.8, 29.2], [-14.39, -13.66, 29.44], [-3.23, -1.0, 29.84], [-11.82, -3.21, 30.92], [-12.27, -6.95, 29.81], [-4.59, -6.39, 32.14], [-4.43, -11.53, 30.32], [-5.87, -2.72, 32.27], [-13.34, -9.47, 32.05], [-11.01, -16.59, 31.16], [-3.34, -4.11, 31.34], [-13.31, -14.92, 31.29], [-12.8, -12.25, 31.39], [-4.48, -2.44, 46.46], [-0.96, -1.21, 46.46], [-6.88, -1.38, 46.71], [-9.37, -2.26, 46.71], [-3.26, -0.15, 45.46], [-7.58, -3.5, 45.05], [-6.23, -16.05, 44.1], [-5.69, -0.99, 44.1], [-2.72, -1.82, 43.3], [-8.12, -1.82, 42.97], [-9.19, -4.04, 41.6], [-5.97, -2.95, 41.59], [-7.36, -16.43, 41.59], [-4.56, -0.6, 41.59], [-8.12, -1.82, 40.24], [-2.72, -1.82, 39.92], [-5.69, -0.99, 39.06], [-6.23, -16.05, 39.06], [-7.58, -3.5, 38.2], [-3.27, -0.15, 37.87], [-4.38, -2.42, 36.56], [-1.07, -1.3, 36.57], [-6.85, -1.38, 36.52], [-9.37, -2.29, 36.5], [-3.25, -0.33, 35.2], [-7.53, -3.46, 34.69], [-6.34, -16.19, 34.04], [-5.75, -0.82, 34.04], [-3.02, -1.7, 32.67], [-8.25, -1.42, 32.61], [-3.4, -5.78, 46.46], [-10.68, -4.56, 46.46], [-5.8, -4.73, 46.71], [-8.29, -5.61, 46.71], [-2.18, -3.5, 45.46], [-6.5, -6.84, 45.05], [-10.55, -2.66, 44.1], [-4.61, -4.34, 44.1], [-12.44, -5.17, 43.3], [-7.04, -5.17, 42.97], [-8.11, -7.39, 41.6], [-4.89, -6.3, 41.59], [-11.68, -3.03, 41.59], [-3.48, -3.95, 41.59], [-7.04, -5.17, 40.24], [-12.44, -5.17, 39.92], [-4.61, -4.34, 39.06], [-10.55, -2.66, 39.06], [-6.5, -6.84, 38.2], [-2.18, -3.51, 37.86], [-3.26, -5.7, 36.47], [-10.83, -4.6, 36.48], [-5.77, -4.74, 36.48], [-8.31, -5.59, 36.46], [-2.22, -3.38, 35.03], [-6.5, -6.83, 34.68], [-10.6, -2.58, 34.01], [-4.6, -4.35, 33.97], [-12.36, -5.14, 33.03], [-7.12, -5.4, 32.43], [-13.12, -9.13, 46.46], [-9.6, -7.91, 46.46], [-4.72, -8.08, 46.71], [-7.21, -8.96, 46.71], [-11.9, -6.85, 45.46], [-5.42, -10.19, 45.05], [-9.47, -6.01, 44.1], [-3.53, -7.68, 44.1], [-11.36, -8.52, 43.3], [-5.96, -8.52, 42.97], [-7.03, -10.74, 41.6], [-3.81, -9.65, 41.59], [-10.6, -6.38, 41.59], [-13.2, -7.3, 41.59], [-5.96, -8.52, 40.24], [-11.36, -8.52, 39.92], [-3.53, -7.69, 39.06], [-9.47, -6.01, 39.06], [-5.42, -10.19, 38.2], [-11.9, -6.84, 37.85], [-12.98, -9.06, 36.5], [-9.72, -7.94, 36.48], [-4.68, -8.06, 36.48], [-7.22, -8.95, 36.49], [-11.93, -6.81, 35.14], [-5.43, -10.23, 34.76], [-9.45, -5.97, 33.96], [-3.48, -7.79, 33.97], [-11.21, -8.42, 33.13], [-6.0, -8.61, 32.59], [-12.04, -12.48, 46.46], [-8.52, -11.26, 46.46], [-14.44, -11.43, 46.71], [-6.13, -12.3, 46.71], [-10.82, -10.2, 45.46], [-15.14, -13.54, 45.05], [-8.39, -9.36, 44.1], [-13.25, -11.03, 44.1], [-10.28, -11.87, 43.3], [-4.88, -11.87, 42.97], [-5.95, -14.09, 41.6], [-13.53, -13.0, 41.59], [-9.52, -9.73, 41.59], [-12.12, -10.65, 41.59], [-4.88, -11.87, 40.24], [-10.28, -11.87, 39.92], [-13.25, -11.03, 39.06], [-8.39, -9.35, 39.06], [-15.14, -13.54, 38.2], [-10.81, -10.18, 37.86], [-11.94, -12.42, 36.55], [-8.64, -11.29, 36.54], [-14.41, -11.37, 36.54], [-6.18, -12.32, 36.55], [-10.81, -10.2, 35.14], [-15.13, -13.54, 35.03], [-8.34, -9.41, 33.98], [-13.23, -11.1, 34.05], [-10.19, -11.91, 33.11], [-4.78, -12.17, 32.8], [-10.96, -15.83, 46.46], [-7.44, -14.6, 46.46], [-13.36, -14.78, 46.71], [-15.85, -15.65, 46.71], [-9.74, -13.54, 45.46], [-8.66, -0.15, 45.05], [-7.31, -12.71, 44.1], [-12.17, -14.38, 44.1], [-9.2, -15.21, 43.3], [-14.6, -15.21, 42.97], [-10.27, -0.69, 41.6], [-12.45, -16.34, 41.59], [-8.44, -13.08, 41.59], [-11.04, -14.0, 41.59], [-14.6, -15.21, 40.24], [-9.2, -15.21, 39.92], [-12.17, -14.38, 39.06], [-7.31, -12.7, 39.06], [-8.66, -0.15, 38.2], [-9.74, -13.54, 37.88], [-10.82, -15.77, 36.52], [-7.59, -14.68, 36.51], [-13.28, -14.76, 36.53], [-15.92, -15.69, 36.55], [-9.78, -13.49, 35.24], [-8.7, -0.1, 34.87], [-7.27, -12.72, 34.05], [-12.22, -14.35, 33.87], [-9.23, -15.25, 33.41], [-15.11, -15.03, 32.8]], "largest_force_eV_per_A": 0.052}, "notes_on_the_results": {"warnings": ["The joined cell has rearranged, moving an atom of As in MgAs₄ by 2.5 Å, and another search could end elsewhere.", "The crystals have begun to react or mix, and the values include that. These atoms have lost at least half of their shortest bonds to their own crystal, and are bonded to the other: 1 As of MgAs₄ (from As to Hf)."]}, "run_times": ["structure search with the learned potential PET-MAD and D3 (350 atoms): 2,014 s on 16 vCPUs (AMD EPYC).", "r²SCAN+rVV10 potentials and edges of a bulk crystal in our DFT code (20 atoms): 9 s on 16 vCPUs (AMD EPYC).", "HSE06 band edges of a bulk crystal in our DFT code (20 atoms): 27 s on 16 vCPUs (AMD EPYC).", "r²SCAN+rVV10 relaxation of a slab in our DFT code, 5 runs (350 atoms): 2,215 to 4,304 s each on 60 vCPUs (Intel Xeon).", "r²SCAN+rVV10 single point of a slab in our DFT code, 3 runs (350 atoms): 720 to 1,832 s each on 60 vCPUs (Intel Xeon).", "r²SCAN+rVV10 relaxation of a slab in our DFT code, 4 runs (150 to 200 atoms): 372 to 724 s each on 16 vCPUs (AMD EPYC, Intel Xeon).", "r²SCAN+rVV10 single point of a slab in our DFT code, 5 runs (150 to 200 atoms): 138 to 467 s each on 16 vCPUs (AMD EPYC, Intel Xeon)."]}